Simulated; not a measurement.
{"material": "Fm-3m Ar(111) on P-3m1 SrMg₂Sb₂(0001)", "family": "junctions of semiconductors and insulators", "design": {"substrate": "SrMg2Sb2", "film": "Ar", "fit": 1}, "method": "One abrupt interface between two stoichiometric slabs in vacuum, at 0 K, with the film strained to the substrate. Indices are on the axes of each space group's standard setting. Each crystal was relaxed beforehand in r²SCAN+rVV10 in VASP. The learned potential PET-MAD ranked its faces and endings, and with D3 chose the arrangement, and but for magnetic metals and some other magnets set the film's thinning and inner displacements and each slab's far face, which DFT holds as they are. r²SCAN+rVV10 in our DFT code (PAW, 480 eV, dipole correction) relaxed up to 6 Å on each side of the interface, and the same atoms of each slab alone, for up to three pairs of endings. The values are those of the pair with the highest work of separation less the cost of its two cuts, which is the potential's less what the bare slabs gain in DFT. Band edges are those of the unstrained bulk crystals in HSE06, plus any spin–orbit shift from r²SCAN in VASP, lined up by the atoms' potentials in each slab's middle, and followed to the interface along any field there.", "check_against_measurements": {"summary": "The valence offsets were compared with published measurements on 103 pairs, whatever face was measured, and the conduction offsets on 40, many of them derived from measured gaps. They were 0.91 and 0.93 eV off (root mean square). Half of the valence offsets were within 0.38 eV, but 19 missed by over 1 eV, and the worst by 3.9 eV. Sorted afterwards, those with a face that is said to be made neutral by a partly filled plane, or with a warning of a field, did no better than predicting no change, and those with a gap of over 6 eV were about 1.2 eV off. The work and the dipole are unchecked. About a fifth of the library was added after this comparison: most of its magnets, ordered alloys and semimetals, every crystal of over 24 atoms, and those with Pr, Nd or a noble gas.", "properties": {"valence offset": {"bar": "missed, with a mean error in a change of 0.92 eV, against a bar of 0.35 and 1.76 for predicting no change", "least_change_taken_as_resolved": "0.95 eV"}, "conduction offset": {"bar": "missed, with a mean error in a change of 0.70 eV, against a bar of 0.35 and 1.42 for predicting no change", "least_change_taken_as_resolved": "0.95 eV"}}}, "known_limit": "Our DFT code often warns that a k-mesh, which is shifted off Γ, lacks the crystal's symmetry. For 107 bulk crystals with that warning, the HSE06 gaps were within 0.1 eV of VASP's. Its effect on the slabs is untested.", "warnings": ["Nothing tests how far the two crystals would react in time, or whether this interface could be grown. Other faces, endings or oxygen contents can give very different values."], "substrate": {"formula": "SrMg2Sb2", "space_group": "P-3m1", "lattice_lengths_A": [4.714, 4.714, 7.824], "face": "(0001)", "cells_in_the_ending": 1, "outer_planes_before_relaxing": "Mg, Sb at 0.9 Å, Sr at 2.9 Å", "on_the_relaxed_bare_face": "each element's outermost atom lies at a depth of 0.0 Å for Mg, 0.6 Å for Sb and 2.7 Å for Sr", "hse06_gap_eV": 1.29, "r2scan_rvv10_gap_without_spin_orbit_coupling_eV": 1.3, "spin_orbit_coupling_included": true, "bare_ionisation_energy_eV": 4.08, "bare_electron_affinity_eV": 2.78}, "film": {"formula": "Ar", "space_group": "Fm-3m", "lattice_lengths_A": [5.176, 5.176, 5.176], "face": "(111)", "cells_in_the_ending": 1, "outer_planes_before_relaxing": "Ar, Ar at 3.0 Å", "note": "The lattice lengths are the unstrained crystal's, and the bare levels the strained film's.", "hse06_gap_eV": 10.41, "r2scan_rvv10_gap_without_spin_orbit_coupling_eV": 9.53, "spin_orbit_coupling_included": false, "bare_ionisation_energy_eV": 10.89, "bare_electron_affinity_eV": 0.48}, "fit": "7 cells of Ar(111) on 4 of SrMg₂Sb₂(0001), with [3-1-2] along [11-20], in 77.0 Å² and 109 atoms; the film is strained by −2.7% and −2.7% in the plane and +2.4% along its normal", "values": {"valence_offset_eV": -7.16, "conduction_offset_eV": 1.95, "work_of_separation_J_per_m2": 0.15, "shortest_distance_across_A": 3.29, "interface_dipole_eV": -0.35, "alignment": "straddling (type I), with the lower conduction edge in SrMg₂Sb₂ and the higher valence edge in SrMg₂Sb₂"}, "standard_errors": {}, "definitions": {"valence_offset_eV": "The film's valence edge less the substrate's.", "conduction_offset_eV": "The film's conduction edge less the substrate's.", "work_of_separation_J_per_m2": "The energy to part the interface into two relaxed slabs, with the film still strained.", "shortest_distance_across_A": "The shortest distance between an atom of the substrate and one of the film.", "interface_dipole_eV": "How far joining raises the film's levels against the substrate's, from where a common vacuum level puts them."}, "search": ["the learned potential PET-MAD, with D3's dispersion, relaxed 32 placings, and has a work of separation of 0.10 J/m² for this one", "SrMg₂Sb₂ ends, before relaxing and in one cell of its face, in Mg, Sb at 0.9 Å, Sr at 2.9 Å"], "other_endings": [], "bonding": "shortest distance across 3.29 Å (Ar–Mg, the film's atom first); contacts within 1.17 times their covalent radii and 0.7 Å of both atoms' shortest: none", "structure": {"cell_A": [[9.427, 0.0, 0.0], [-4.714, 8.164, 0.0], [0.0, 0.0, 57.6]], "symbols": "Mg Sb Sr Sb Mg Mg Sb Sr Sb Mg Mg Sb Sr Sb Mg Mg Sb Sr Sb Mg Mg Sb Sr Sb Mg Mg Sb Sr Sb Mg Mg Sb Sr Sb Mg Mg Sb Sr Sb Mg Mg Sb Sr Sb Mg Mg Sb Sr Sb Mg Mg Sb Sr Sb Mg Mg Sb Sr Sb Mg Ar Ar Ar Ar Ar Ar Ar Ar Ar Ar Ar Ar Ar Ar Ar Ar Ar Ar Ar Ar Ar Ar Ar Ar Ar Ar Ar Ar Ar Ar Ar Ar Ar Ar Ar Ar Ar Ar Ar Ar Ar Ar Ar Ar Ar Ar Ar Ar Ar", "substrate_atoms": 60, "positions_from_the_learned_potential_A": [[2.35, 1.36, 7.12], [-0.0, 2.72, 7.67], [0.0, 0.0, 9.78], [2.36, 1.36, 11.77], [-0.0, 2.72, 12.67], [2.36, 1.36, 14.67], [-0.0, 2.72, 15.57], [0.0, 0.0, 17.58], [2.36, 1.36, 19.6], [-0.0, 2.72, 20.49], [2.36, 1.36, 22.5], [-0.0, 2.72, 23.39], [4.71, 8.16, 25.39], [2.35, 1.35, 27.47], [-0.01, 2.72, 28.01], [-0.0, 5.45, 7.12], [-2.36, 6.81, 7.67], [-2.35, 4.08, 9.78], [-0.0, 5.44, 11.77], [-2.36, 6.8, 12.67], [-0.0, 5.44, 14.67], [-2.36, 6.8, 15.57], [-2.36, 4.08, 17.58], [-0.0, 5.44, 19.6], [-2.36, 6.8, 20.49], [-0.0, 5.44, 22.5], [-2.36, 6.8, 23.39], [7.07, 4.08, 25.39], [0.01, 5.44, 27.49], [-2.35, 6.8, 28.01], [7.07, 1.36, 7.12], [4.71, 2.72, 7.67], [4.72, 0.0, 9.78], [7.07, 1.36, 11.77], [4.71, 2.72, 12.67], [7.07, 1.36, 14.67], [4.71, 2.72, 15.57], [4.71, -0.0, 17.58], [7.07, 1.36, 19.6], [4.71, 2.72, 20.49], [7.07, 1.36, 22.5], [4.71, 2.72, 23.39], [0.0, 8.16, 25.39], [7.06, 1.35, 27.5], [4.71, 2.72, 28.0], [4.71, 5.45, 7.12], [2.35, 6.81, 7.67], [2.36, 4.08, 9.78], [4.71, 5.44, 11.77], [2.36, 6.8, 12.67], [4.71, 5.44, 14.67], [2.36, 6.8, 15.57], [2.36, 4.08, 17.58], [4.71, 5.44, 19.6], [2.36, 6.8, 20.49], [4.71, 5.44, 22.5], [2.36, 6.8, 23.39], [2.36, 4.08, 25.39], [4.71, 5.44, 27.48], [2.36, 6.8, 28.06], [3.18, 6.74, 50.48], [1.82, 5.2, 47.33], [3.84, 4.84, 44.08], [3.17, 6.78, 41.02], [1.82, 5.22, 37.96], [3.14, 4.7, 34.62], [2.46, 6.61, 31.32], [-0.19, 5.57, 50.48], [-1.54, 4.03, 47.33], [0.47, 3.67, 44.08], [-0.2, 5.61, 41.02], [-1.55, 4.06, 37.96], [-0.17, 3.5, 34.73], [-0.9, 5.4, 31.75], [2.51, 3.24, 50.48], [1.15, 1.7, 47.33], [3.17, 1.34, 44.08], [2.49, 3.28, 41.02], [1.15, 1.72, 37.96], [2.51, 1.17, 34.53], [1.8, 3.12, 31.55], [5.87, 4.4, 50.48], [4.52, 2.86, 47.33], [6.53, 2.5, 44.08], [5.86, 4.45, 41.02], [4.51, 2.89, 37.96], [5.85, 2.36, 34.7], [5.19, 4.24, 31.69], [-0.86, 2.07, 50.48], [7.21, 0.53, 47.33], [9.23, 0.17, 44.08], [-0.87, 2.11, 41.02], [7.21, 0.56, 37.96], [3.87, 8.15, 34.67], [7.87, 1.91, 31.76], [-2.88, 7.9, 50.48], [5.19, 6.36, 47.33], [-2.22, 6.0, 44.08], [-2.89, 7.95, 41.02], [5.19, 6.39, 37.96], [-2.88, 5.85, 34.7], [-3.62, 7.75, 31.51], [5.2, 0.9, 50.48], [-0.87, 7.53, 47.33], [1.15, 7.17, 44.08], [5.19, 0.95, 41.02], [-0.87, 7.56, 37.96], [0.48, 7.04, 34.61], [4.49, 0.73, 31.42]], "relaxed_positions_A": [[2.35, 1.36, 7.12], [-0.0, 2.72, 7.67], [0.0, 0.0, 9.78], [2.36, 1.36, 11.77], [0.0, 2.72, 12.67], [2.36, 1.36, 14.67], [0.0, 2.72, 15.57], [0.0, 0.0, 17.58], [2.36, 1.36, 19.6], [0.0, 2.72, 20.49], [2.36, 1.36, 22.5], [0.0, 2.72, 23.39], [4.71, 8.16, 25.4], [2.36, 1.36, 27.52], [-0.0, 2.72, 28.09], [-0.0, 5.45, 7.12], [-2.36, 6.81, 7.67], [-2.35, 4.08, 9.78], [0.0, 5.44, 11.77], [-2.36, 6.8, 12.67], [0.0, 5.44, 14.67], [-2.36, 6.8, 15.57], [-2.36, 4.08, 17.58], [0.0, 5.44, 19.6], [-2.36, 6.8, 20.49], [0.0, 5.44, 22.5], [-2.36, 6.8, 23.39], [7.07, 4.08, 25.4], [0.0, 5.44, 27.53], [-2.36, 6.8, 28.09], [7.07, 1.36, 7.12], [4.71, 2.72, 7.67], [4.72, 0.0, 9.78], [7.07, 1.36, 11.77], [4.71, 2.72, 12.67], [7.07, 1.36, 14.67], [4.71, 2.72, 15.57], [4.71, 0.0, 17.58], [7.07, 1.36, 19.6], [4.71, 2.72, 20.49], [7.07, 1.36, 22.5], [4.71, 2.72, 23.39], [0.0, 8.16, 25.4], [7.07, 1.36, 27.53], [4.71, 2.72, 28.09], [4.71, 5.45, 7.12], [2.35, 6.81, 7.67], [2.36, 4.08, 9.78], [4.71, 5.44, 11.77], [2.36, 6.8, 12.67], [4.71, 5.44, 14.67], [2.36, 6.8, 15.57], [2.36, 4.08, 17.58], [4.71, 5.44, 19.6], [2.36, 6.8, 20.49], [4.71, 5.44, 22.5], [2.36, 6.8, 23.39], [2.36, 4.08, 25.4], [4.71, 5.44, 27.52], [2.36, 6.8, 28.11], [2.68, 6.71, 50.22], [1.32, 5.17, 47.08], [3.34, 4.81, 43.82], [2.67, 6.75, 40.76], [1.32, 5.2, 37.7], [3.22, 4.69, 34.63], [2.48, 6.6, 31.39], [-0.68, 5.55, 50.22], [-2.04, 4.01, 47.08], [-0.02, 3.64, 43.82], [-0.7, 5.59, 40.76], [-2.04, 4.03, 37.7], [-0.13, 3.51, 34.7], [-0.91, 5.42, 31.73], [2.01, 3.21, 50.22], [0.65, 1.67, 47.08], [2.67, 1.31, 43.82], [2.0, 3.25, 40.76], [0.65, 1.7, 37.7], [2.56, 1.18, 34.57], [1.81, 3.13, 31.55], [5.38, 4.38, 50.22], [4.02, 2.84, 47.08], [6.04, 2.48, 43.82], [5.36, 4.42, 40.76], [4.02, 2.87, 37.7], [5.92, 2.35, 34.7], [5.19, 4.23, 31.67], [-1.36, 2.05, 50.22], [6.71, 0.51, 47.08], [8.73, 0.14, 43.82], [-1.37, 2.09, 40.76], [6.71, 0.53, 37.7], [3.91, 8.16, 34.65], [7.9, 1.93, 31.73], [-3.38, 7.88, 50.22], [4.69, 6.34, 47.08], [-2.72, 5.98, 43.82], [-3.39, 7.92, 40.76], [4.69, 6.37, 37.7], [-2.83, 5.85, 34.69], [-3.59, 7.74, 31.51], [4.7, 0.88, 50.22], [-1.37, 7.5, 47.08], [0.65, 7.14, 43.82], [4.69, 0.92, 40.76], [-1.37, 7.53, 37.7], [0.55, 7.03, 34.62], [4.51, 0.75, 31.45]], "largest_force_eV_per_A": 0.013}, "run_times": ["structure search with the learned potential PET-MAD and D3 (109 atoms): 135 s on 16 vCPUs (AMD EPYC).", "r²SCAN+rVV10 potentials and edges of a bulk crystal in our DFT code, 2 runs (1 to 5 atoms): 6 to 9 s each on 16 vCPUs (AMD EPYC, Intel Xeon).", "HSE06 band edges of a bulk crystal in our DFT code, 2 runs (1 to 5 atoms): 5 to 12 s each on 16 vCPUs (AMD EPYC).", "r²SCAN+rVV10 relaxation of a slab in our DFT code, 3 runs (49 to 109 atoms): 26 to 284 s each on 16 vCPUs (AMD EPYC, Intel Xeon).", "r²SCAN+rVV10 single point of a slab in our DFT code, 3 runs (49 to 109 atoms): 50 to 284 s each on 16 vCPUs (AMD EPYC)."]}